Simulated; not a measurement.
{"formula": "FrZn2Br5", "space_group": "P2_1/m", "property": "Bader charges", "method": {"name": "r²SCAN+rVV10, with Bader's analysis of the density", "program": "our DFT code", "known_error": "In our tests on over 100 crystals, our DFT code's and VASP's mean charges of an element differed by 0.01 e in the median, and by about 0.3 e at most, in perchlorates, where our DFT code's match a calculation with all the electrons."}, "notes": ["A Bader charge is not an oxidation state: in a salt it's usually smaller, and in an alloy it also counts how the atoms share the space.", "Our own script averages the atoms' charges, and gives any maximum of the density on a bond between two like atoms of a non-metal or metalloid to those atoms.", "The values leave out spin–orbit coupling.", "The remaining notes are on the crystal's structure and ground state.", "Nearly all the compounds of Fr from which the hull is built are copies of like elements' compounds, so a missing competing phase is likelier than usual.", "The gap of a halide in r²SCAN+rVV10 is typically 25 to 35% too narrow, by our tests.", "With spin–orbit coupling a gap in r²SCAN+rVV10 is usually too narrow, so it needn't be nearer the real one than the gap without."], "values": {"mean_charges_e": {"Fr": 0.87, "Zn": 1.01, "Br": -0.58}, "mean_basin_volumes_Å3": {"Fr": 42.8, "Zn": 13.9, "Br": 38.0}}, "structure": {"cell": {"a": 8.087, "b": 6.066, "c": 11.28, "beta": 109.22}, "sites": [["Fr", "2e", 0.0219, 0.25, 0.2662], ["Zn", "2e", 0.3832, 0.25, 0.0491], ["Zn", "2e", 0.463, 0.25, 0.6948], ["Br", "2e", 0.0895, 0.25, 0.9409], ["Br", "2e", 0.1625, 0.25, 0.6143], ["Br", "2e", 0.5253, 0.25, 0.2661], ["Br", "2e", 0.5949, 0.25, 0.9368], ["Br", "2e", 0.6915, 0.25, 0.617]], "relaxed_in": "r²SCAN+rVV10", "starting_structure": "a guess, made by putting other elements into another crystal's structure, with its cell estimated from like compounds, by learned potentials and a fit to DFT's volumes"}, "ground_state": {"method": "r²SCAN+rVV10", "program": "our DFT code", "energy_above_hull_meV_per_atom": 49, "magnetic_order": "none"}, "run_times": {"this_property": ["Our DFT code, r²SCAN+rVV10 single point with Bader charges (16 atoms, 72 k-points): 19 s on 16 vCPUs (Intel Xeon)."]}}